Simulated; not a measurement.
{"capacitor": "A film of polar (Pca2₁) Hf₀.₅Zr₀.₅O₂ (001), 8 cation planes thick, at the polar bulk's lattice, between Pt(111) electrodes", "model": "It's a periodic stack at 0 K, which starts as one domain with abrupt, coherent interfaces, though the search may move their outermost anions. One slab of the electrode joins the film's top to the next image's bottom, which shorts the capacitor. The cell's area is 26.4 Å², each plane has 2 of the film's cations, and the electrodes are strained onto it. The alloy is one ordered arrangement, with the same composition in every layer, so its gap can differ from a random alloy's. Unless a change is named, the film starts stoichiometric, with each face ending in half of a plane of O, one for each outermost cation. Polarisation is counted from the cubic fluorite's, with every O kept between its two planes of cations.", "method": "Plane-wave PAW DFT in VASP 6.6.1 at 520 eV, with 6 irreducible k-points, Gaussian smearing of 0.15 eV and no spin. For each face the learned potential PET-MAD proposed structures, from a basin-hopping search of the registry and the outermost atoms' places, at one orientation of the electrode. Where it found several low ones, they were ranked by three DFT steps each, in a film of 6 cation planes whose middle was held as in the bulk. The whole stack's atoms and its third cell vector were then relaxed in r²SCAN+rVV10, with PET-MAD proposing the steps. Every other method is a single point on that structure. A barrier is the distance from the Fermi level to the film's band edge, extrapolated to its outermost cations along the straight line of the electrostatic potential at its middle's atoms, whose slope is the field. In a polar (001) fluorite that line is fitted with a tail from each face, which falls to 31% a plane, so its field is the one that the middle would have without the faces' distortions. r²SCAN+rVV10's edges are those of a crystal that repeats the film's middle, on a Γ-centred mesh and without spin–orbit coupling. Each other method's edges are those, moved by its difference from r²SCAN+rVV10 in the bulk. r²SCAN+rVV10, PBEsol, LDA and RPBE, whose gaps are too small, are each self-consistent in the whole stack, as is TASK, whose gap is wider. The values with HSE06's edges keep r²SCAN+rVV10's potential and Fermi level in the stack. Here HSE06 is also self-consistent in the whole stack, electrode included, on a coarser mesh of 2 irreducible k-points. Its difference from r²SCAN+rVV10 on that mesh is added to r²SCAN+rVV10's values on the usual one. A hybrid isn't reliable in metals, so neither HSE06 value is a reference for the other. As a second code, Quantum ESPRESSO 7.5 repeats PBEsol on the same structure and k-points, with PseudoDojo's norm-conserving pseudopotentials at 84 Ry.", "known_errors": "These ideal interfaces miss our marks against measured ones, which are rough, oxidised and full of defects. Our 52 barriers with HSE06's edges are a mean of 0.6 eV (28%) off, counting three that we couldn't calculate as wholly wrong, and their changes between electrodes 0.47 eV (94%), with 71% of signs right. In GaN the Fermi level always came out too near the valence band, by up to 1.2 eV. In our own tests, HSE06 in the whole stack differed from its edges alone by a mean of 0.15 eV, and by up to 0.7 (25%). An electrode twice as thick moved two stacks' barriers by up to 0.07 eV (3%), and Quantum ESPRESSO matched VASP's PBEsol barriers to a mean of 0.01 eV (under 1%). Faces of nearly the same energy can have very different barriers, and the search can miss a lower one. Between HfO₂, Hf₀.₅Zr₀.₅O₂ and ZrO₂ on one electrode, beyond the usual shift between those films, 30% of the barriers differed by over 0.25 eV (14% of their mean), and the worst by 2.5 eV, which can reverse the change on switching. So such a difference may come from the face that was found, and not from the film or electrode.", "numerical_checks": "The relaxation took 10 DFT points, and left a largest force of 0.025 eV/Å. With the faces' tails fitted, r²SCAN+rVV10's voltage across the film, as the top's barrier less the bottom's, is 0.40 V, where a plain line gives 0.12. A single point with spin ended with no moment over 0.05 µB. A finer k-mesh moves PBEsol's barriers by up to 0.005 eV (0.1% of its gap), and the voltage across the film from 0.394 to 0.394 V (by 0%).", "doubts": ["The electrode is strained by up to 5.7%."], "the_film's_bulk": {"lattice": "stress-free", "atoms_in_its_cell": 12, "that_cell's_r²SCAN+rVV10_edges_A": [5.245, 5.035, 5.057], "angles_deg": [90.0, 90.0, 90.0], "gaps_eV": {"r²SCAN+rVV10": 4.59, "PBEsol": 4.03, "LDA": 3.97, "RPBE": 4.14, "TASK": 5.33, "HSE06": 5.75}, "the_polar_phase's_r²SCAN+rVV10_polarisation_across_the_film_uC_per_cm2": 54.7, "its_PBEsol_optical_permittivity": 5.22}, "the_electrodes": {"crystal": "fcc Pt", "face": "Pt(111)", "r²SCAN+rVV10_bulk_a_b_c_A": [3.935, 3.935, 3.935], "principal_strains_to_fit_the_film_percent": [4.5, -5.7], "atomic_planes": 5, "atoms_in_its_first_plane": {"Pt": 4}}, "outcome_polarised_upwards": "It stays polar, with 107% of the bulk's polarisation across its middle.", "barriers_at_the_bottom_and_top_eV": {"HSE06's edges on r²SCAN+rVV10's line-up": {"for_electrons": [3.12, 3.51], "for_holes": [2.64, 2.24]}, "r²SCAN+rVV10": {"for_electrons": [2.7, 3.09], "for_holes": [1.9, 1.5]}, "PBEsol": {"for_electrons": [2.35, 2.75], "for_holes": [1.68, 1.28]}, "LDA": {"for_electrons": [2.31, 2.69], "for_holes": [1.67, 1.28]}, "RPBE": {"for_electrons": [2.41, 2.81], "for_holes": [1.73, 1.33]}, "TASK": {"for_electrons": [3.15, 3.57], "for_holes": [2.17, 1.75]}, "HSE06 in the whole stack": {"for_electrons": [3.24, 3.62], "for_holes": [2.51, 2.14]}, "PBEsol in Quantum ESPRESSO": {"for_electrons": [2.37, 2.77], "for_holes": [1.67, 1.27]}}, "upward_field_in_the_film_MV_per_cm": {"r²SCAN+rVV10": 2.3, "PBEsol": 2.2, "LDA": 2.2, "RPBE": 2.3, "TASK": 2.4, "HSE06 in the whole stack": 2.2, "PBEsol in Quantum ESPRESSO": 2.3}, "barriers_on_the_coarser_mesh_eV": {"r²SCAN+rVV10": {"for_electrons": [2.7, 3.11], "for_holes": [1.89, 1.49]}, "HSE06": {"for_electrons": [3.25, 3.63], "for_holes": [2.51, 2.12]}}, "notes_on_the_results": {"doubts": ["In this stack, the top electrode's plane 1, counted from the film, rearranged, with atoms 0.4 Å (rms) from its crystal's sites."]}, "run_times": ["search for an interface's structure with the learned potential PET-MAD, 2 runs (44 atoms): 269 to 317 s each on 32 vCPUs (AMD EPYC).", "first relaxation of a capacitor with the learned potential PET-MAD, 4 runs (56 to 68 atoms): 23 to 38 s each on 8 vCPUs (AMD EPYC, Intel Xeon).", "PBEsol single points of a capacitor, and of a crystal that repeats its film's middle, in Quantum ESPRESSO (68 atoms): 1,667 s on 32 vCPUs (AMD EPYC)."]}